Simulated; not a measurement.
{"formula": "PdSiTe3", "space_group": "C2/m", "property": "Bader charges", "method": {"name": "r²SCAN+rVV10, with Bader's analysis of the density", "program": "our DFT code", "known_error": "In our tests on over 100 crystals, our DFT code's and VASP's mean charges of an element differed by 0.01 e in the median, and by about 0.3 e at most, in perchlorates, where our DFT code's match a calculation with all the electrons."}, "notes": ["Sites are numbered by element in the order of the structure's list, and are given only where an element's atoms differ by 0.05 e or more.", "A Bader charge is not an oxidation state: in a salt it's usually smaller, and in an alloy it also counts how the atoms share the space.", "Our own script averages the atoms' charges, and gives any maximum of the density on a bond between two like atoms of a non-metal or metalloid to those atoms.", "The values leave out spin–orbit coupling.", "The remaining notes are on the crystal's structure and ground state.", "Without spin–orbit coupling, a narrow gap in r²SCAN+rVV10 of a compound of Sb, Te, Hg or Tl can be too wide as well as too narrow."], "caution": "The crystal's structure or ground state is in some doubt; see the notes after the results.", "values": {"mean_charges_e": {"Pd": -0.13, "Si": 0.82, "Te": -0.23}, "charges_of_unlike_sites_e": {"Te1": -0.44, "Te2": -0.13, "Te3": -0.12}, "mean_basin_volumes_Å3": {"Pd": 22.5, "Si": 16.4, "Te": 36.7}}, "structure": {"cell": {"a": 15.757, "b": 3.89, "c": 10.029, "beta": 104.39}, "sites": [["Pd", "4i", 0.1143, 0, 0.4699], ["Si", "4i", 0.4118, 0, 0.1977], ["Te", "4i", 0.131, 0, 0.9677], ["Te", "4i", 0.3143, 0, 0.3628], ["Te", "4i", 0.424, 0, 0.7095]], "relaxed_in": "r²SCAN+rVV10", "starting_structure": "a guess, made by putting other elements into a structure that a learned potential had relaxed, and scaling its cell"}, "ground_state": {"method": "r²SCAN+rVV10", "program": "our DFT code", "energy_above_hull_meV_per_atom": 75, "magnetic_order": "none"}, "notes_on_the_results": {"notes": ["The remaining notes are on the crystal's structure and ground state.", "The crystal's relaxation moved far from the starting structure."]}, "run_times": {"this_property": ["Our DFT code, r²SCAN+rVV10 single point with Bader charges (10 atoms, 144 k-points): 17 s on 16 vCPUs (AMD EPYC)."]}}